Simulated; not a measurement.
{"formula": "La3Ir4Sn4", "space_group": "I-43m", "property": "Bader charges", "method": {"name": "r²SCAN, with Bader's analysis of the density", "program": "our DFT code", "known_error": "In our tests on over 100 crystals, our DFT code's and VASP's mean charges of an element differed by 0.01 e in the median, and by about 0.3 e at most, in perchlorates, where our DFT code's match a calculation with all the electrons."}, "notes": ["A Bader charge is not an oxidation state: in a salt it's usually smaller, and in an alloy it also counts how the atoms share the space.", "Our own script averages the atoms' charges, and gives any maximum of the density on a bond between two like atoms of a non-metal or metalloid to those atoms.", "Electrons between the atoms, as in an electride, count as an atom's unless the density has a maximum there.", "The values leave out spin–orbit coupling."], "caution": "The crystal's structure or ground state is in some doubt; see the notes after the results.", "values": {"mean_charges_e": {"La": 1.41, "Ir": -1.19, "Sn": 0.14}, "mean_basin_volumes_Å3": {"La": 25.0, "Ir": 23.6, "Sn": 23.4}}, "structure": {"cell": {"a": 8.071}, "sites": [["La", "6b", 0, 0.5, 0.5], ["Ir", "8c", 0.1235, 0.1235, 0.1235], ["Sn", "8c", 0.305, 0.305, 0.305]], "relaxed_in": "r²SCAN", "starting_structure": "a guess, made by putting other elements into a structure that a learned potential had relaxed, and scaling its cell"}, "ground_state": {"method": "r²SCAN", "program": "our DFT code", "energy_above_hull_meV_per_atom": 137, "magnetic_order": "ferromagnetic", "kind_of_order_is_decided_in_this_method": false}, "notes_on_the_results": {"notes": ["The remaining notes are on the crystal's structure and ground state.", "DFT often gives a metal weak moments that the real one lacks, so this one's may not be real.", "Spin–orbit coupling takes the ground state's density of states at the Fermi level from 0.16 to 0.22 per eV per atom."]}, "run_times": {"this_property": ["Our DFT code, r²SCAN single point with Bader charges (11 atoms, 7×7×7 k-mesh, spin-polarised): 82 s on 4 vCPUs (AMD EPYC)."]}}